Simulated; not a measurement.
{"formula": "Ti5InBi2", "space_group": "I4/mcm", "property": "orbital make-up of the electronic states", "method": {"name": "r²SCAN, with Löwdin's projections of the states", "program": "our DFT code", "known_error": "In our tests on 61 crystals, our DFT code and VASP agreed within 0.05 eV on a centre and 1 point on a share nine times in ten, but another choice of orbitals often changes a share by 10 to 60% of itself, and typically moves a centre by 0.1 eV, or by 0.3 for an early metal's d and 0.7 for a metal's p."}, "notes": ["Our DFT code projects the states on free atoms' orbitals, made orthogonal by Löwdin's method, and our own script averages over energy, so counts and shares are approximate.", "A shell's centre is the mean energy of the middle 80% of its filled states, over all its element's atoms, and its marks are the means around their 10% and 90% points. Its count includes its share of the bonds, so a formally empty shell has one too.", "Energies are from the Fermi level, and states are counted down to −17 eV. A shell may have gaps between its marks, so its centre is a mean and needn't be a level. Weight in a distant band can pull a mark far out, and the centre too.", "Densities of states are of both spins, and are converged to about 5%, except beside narrow peaks and in dips. Those at the Fermi level are averaged over about 0.1 eV, so beside a steep edge they take in its tail.", "The rest of the states lies in shells that aren't named, such as most elements' outer s, or in no orbital, as between the atoms. Most metals' empty p shells aren't projected on, so their neighbours' counts and shares take in part of that weight.", "These states are calculated without spin–orbit coupling, which would split Bi 6p and In 5p."], "structure": {"cell": {"a": 10.713, "c": 5.429}, "sites": [["Ti", "4b", 0, 0.5, 0.25], ["Ti", "16k", 0.0761, 0.2279, 0], ["In", "4a", 0, 0, 0.25], ["Bi", "8h", 0.1648, 0.6648, 0]], "relaxed_in": "r²SCAN", "starting_structure": "a guess, made by putting other elements into another crystal's structure, and relaxing or resizing it with learned potentials"}, "values": {"filled_shells": {"Ti 3d": {"electrons_per_atom": 3.0, "centre_eV": -1.33, "lower_mark_eV": -4.0, "upper_mark_eV": -0.3}, "In 5s": {"electrons_per_atom": 1.1, "centre_eV": -6.45, "lower_mark_eV": -8.3, "upper_mark_eV": -2.8}, "In 5p": {"electrons_per_atom": 2.7, "centre_eV": -2.82, "lower_mark_eV": -6.5, "upper_mark_eV": -1.1}, "Bi 6s": {"electrons_per_atom": 1.6, "centre_eV": -12.0, "lower_mark_eV": -12.6, "upper_mark_eV": -9.8}, "Bi 6p": {"electrons_per_atom": 3.7, "centre_eV": -3.76, "lower_mark_eV": -5.4, "upper_mark_eV": -2.2}}, "states_at_the_fermi_level_per_eV_per_atom": 0.82, "mean_states_per_eV_per_atom_in_ranges_from_the_fermi_level": {"−1.5 to 0 eV": 0.98, "−0.3 to 0 eV": 0.64, "0 to 0.3 eV": 1.07, "0 to 1.5 eV": 1.11}, "shares_at_the_fermi_level_percent": {"Ti 3d": 91, "In 5p": 2, "Bi 6p": 2, "the rest": 5}, "states_at_the_fermi_level_per_eV_per_atom_of_its_element": {"Ti 3d": 1.2, "In 5s": 0.003, "In 5p": 0.11, "Bi 6s": 0.007, "Bi 6p": 0.052}}, "ground_state": {"method": "r²SCAN", "program": "our DFT code", "energy_above_hull_meV_per_atom": 24, "magnetic_order": "none"}, "notes_on_the_results": {"notes": ["Within 1.5 eV of the Fermi level the density of states, per eV and atom and averaged over about 0.1 eV, is highest (1.81) at the upper end of that range. Within 1.5 eV of the Fermi level it is lowest (0.60) at −1.40 eV."]}, "run_times": {"this_property": ["Our DFT code, r²SCAN single point with density of states (16 atoms, 8×8×8 k-mesh, 14×14×14 k-mesh for the density of states): 69 s on 16 vCPUs (AMD EPYC)."]}}